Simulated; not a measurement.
{"formula": "Rb5Sb2Br2", "space_group": "Cmce", "property": "Bader charges", "method": {"name": "r²SCAN+rVV10, with Bader's analysis of the density", "program": "our DFT code", "known_error": "In our tests on over 100 crystals, our DFT code's and VASP's mean charges of an element differed by 0.01 e in the median, and by about 0.3 e at most, in perchlorates, where our DFT code's match a calculation with all the electrons."}, "notes": ["A Bader charge is not an oxidation state: in a salt it's usually smaller, and in an alloy it also counts how the atoms share the space.", "Our own script averages the atoms' charges, and gives any maximum of the density on a bond between two like atoms of a non-metal or metalloid to those atoms.", "Electrons between the atoms, as in an electride, count as an atom's unless the density has a maximum there.", "The values leave out spin–orbit coupling.", "The remaining notes are on the crystal's structure and ground state.", "r²SCAN+rVV10 can give a metal moments that are too large, or that the real one lacks, and can choose the wrong order."], "caution": "The crystal's structure or ground state is in some doubt; see the notes after the results.", "values": {"mean_charges_e": {"Rb": 0.77, "Sb": -1.07, "Br": -0.86}, "mean_basin_volumes_Å3": {"Rb": 31.0, "Sb": 57.1, "Br": 49.6}}, "structure": {"cell": {"a": 17.995, "b": 9.052, "c": 9.085}, "sites": [["Rb", "4a", 0, 0, 0], ["Rb", "16g", 0.1455, 0.1763, 0.3268], ["Sb", "8f", 0, 0.1081, 0.6091], ["Br", "8d", 0.2044, 0, 0]], "relaxed_in": "r²SCAN+rVV10", "starting_structure": "a guess, made by putting other elements into a known structure and scaling its cell"}, "ground_state": {"method": "r²SCAN+rVV10", "program": "our DFT code", "energy_above_hull_meV_per_atom": 24, "magnetic_order": "ferromagnetic", "kind_of_order_is_decided_in_this_method": false}, "notes_on_the_results": {"notes": ["The remaining notes are on the crystal's structure and ground state.", "The magnetic order is undecided, since the lowest states are too close to rank with confidence."]}, "run_times": {"this_property": ["Our DFT code, r²SCAN+rVV10 single point with Bader charges (18 atoms, 144 k-points, spin-polarised): 1.7 min on 16 vCPUs (Intel Xeon)."]}}